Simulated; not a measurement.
{"formula": "Fr3Hg2Cl2F5", "space_group": "I4/mmm", "property": "Bader charges", "method": {"name": "r²SCAN+rVV10, with Bader's analysis of the density", "program": "our DFT code", "known_error": "In our tests on over 100 crystals, our DFT code's and VASP's mean charges of an element differed by 0.01 e in the median, and by about 0.3 e at most, in perchlorates, where our DFT code's match a calculation with all the electrons."}, "notes": ["Sites are numbered by element in the order of the structure's list, and are given only where an element's atoms differ by 0.05 e or more.", "A Bader charge is not an oxidation state: in a salt it's usually smaller, and in an alloy it also counts how the atoms share the space.", "Our own script averages the atoms' charges, and gives any maximum of the density on a bond between two like atoms of a non-metal or metalloid to those atoms.", "The values leave out spin–orbit coupling.", "The remaining notes are on the crystal's structure and ground state.", "Nearly all the compounds of Fr from which the hull is built are copies of like elements' compounds, so a missing competing phase is likelier than usual.", "The gap of a halide in r²SCAN+rVV10 is typically 25 to 35% too narrow, by our tests."], "values": {"mean_charges_e": {"Fr": 0.91, "Hg": 1.2, "Cl": -0.65, "F": -0.77}, "charges_of_unlike_sites_e": {"F1": -0.72, "F2": -0.78}, "mean_basin_volumes_Å3": {"Fr": 36.8, "Hg": 18.1, "Cl": 32.2, "F": 14.7}}, "structure": {"cell": {"a": 4.809, "c": 24.85}, "sites": [["Fr", "2a", 0, 0, 0], ["Fr", "4e", 0, 0, 0.1654], ["Hg", "4e", 0, 0, 0.4105], ["Cl", "4e", 0, 0, 0.3093], ["F", "2b", 0, 0, 0.5], ["F", "8g", 0, 0.5, 0.085]], "relaxed_in": "r²SCAN+rVV10", "starting_structure": "a guess, made by putting other elements into another crystal's structure, with its cell estimated from like compounds, by learned potentials and a fit to DFT's volumes"}, "ground_state": {"method": "r²SCAN+rVV10", "program": "our DFT code", "energy_above_hull_meV_per_atom": 10, "magnetic_order": "none"}, "run_times": {"this_property": ["Our DFT code, r²SCAN+rVV10 single point with Bader charges (12 atoms, 128 k-points): 43 s on 4 vCPUs (Intel Xeon)."]}}